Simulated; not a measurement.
{"what": "One Ar atom of 15 eV hits bare Si(100), with buckled dimers (p(2×2)), after adding 10.2 Cl per nm², along the normal, as an ion from a plasma would", "aimed_at": "a point 0.1 Å from the highest Si atom", "series": "Other records change one of the energy, the projectile, the angle, the aim and the surface.", "method": "Born–Oppenheimer dynamics on r²SCAN forces from plane-wave PAW DFT in VASP, at a cutoff of 400 eV, with the PAW files Si_GW, H_GW, Cl_h and Ar_GW, the Γ point, Gaussian smearing of 0.08 eV and no dipole correction. Our script moved the atoms by velocity Verlet, with a varying time step. The slab was relaxed in r²SCAN, to forces of 0.03 eV/Å, and starts at rest, with no thermal or zero-point motion. The Ar arrives as a neutral atom with 15 eV far from the surface, and stands for an ion that has been neutralised on its way in. The atoms at the slab's back are on weak springs, with friction and a mass of at least 16 daltons, so that they take up the shock as a deep solid would. Atoms over 6.1 Å to the side of the first contact have a weaker friction, which takes up what would have spread sideways, unless the projectile has touched them or they're off their sites. Spin-polarised states are tried as atoms come loose. They're also tried every 70 steps while a bond is broken. If a trial's state is lower, and the atom or group that gains the moment is loose, that gets the difference back as motion, having been pulled back by too high a state. Otherwise the difference is lost. Whatever comes clear of the slab is taken out of the cell, and its energy is corrected for the rest of its way by calculating it and the slab apart. The run ends 60 fs after the last atom had 1 eV or was on its way out, or at a limit of time or steps. It goes on for up to 510 fs after the hardest collision while a halogen, or a projectile heavier than He, is driven in and most of the energy is potential, since it may then rebound. If a bond has changed, an atom other than H is over 2 Å from its place, or the slab has gained or lost an atom, it's then relaxed with its back held, which is a sudden quench.", "surface": "The slab was cut from the bulk crystal, with 7 atomic layers and an H-capped back. The lowest 2 layers and their H are held. The p(2×2) buckling stands in for the real face's closely related c(4×2). The modified layer is the lowest of 11,095 structures that a search on learned potentials tried, of which r²SCAN+rVV10 in our DFT code relaxed and ranked the best. It needn't be the form that a plasma leaves. For this impact it was repeated sideways, to 2 times the area and thickened by 2.7 Å of its crystal. The cell is Si₁₄₄Cl₂₄H₃₂, over 236 Å², and 15.7 Å thick. Here only 64 atoms count as its back, and the rest are free. Before the impact, as judged by distance, 24 of the cell's 24 Cl atoms are already bonded to the host (as 14 SiCl, 2 SiCl₂ and 2 SiCl₃).", "known_errors": "This is one trajectory, and no yield or mean. The first collision changes smoothly with the aim and the energy, but what leaves and what damage stays can change wholly with a shift of a few tenths of an Å, as a real surface's vibrations would bring. The surface is undamaged, where one under a plasma is soon disordered. The electrons stay in their ground state, so an ion's neutralisation energy and any heating of the electrons are left out. Along the part of its path that lies no more than 1 Å outside the slab, Lindhard and Scharff's formula puts the projectile's loss to them at 0.1 eV (under 1% of its energy), which is only a rough guide for so slow an atom. The usual cells' sizes and frictions were tested with the learned potential NEP89 and a ZBL repulsion, on 780 impacts of Ar at 25 to 75 eV on 13 surfaces, against cells of about 800 to 1,500 atoms, which for the amorphous ones were wider but no deeper. The projectile's fate was the same in 97%, and the energy that it kept differed by a mean 0.4% of the impact's. Where either cell lost an atom off its top, both lost as many in about 70%. The counts of broken bonds differed by 28% of their mean. This sort of impact hasn't been checked against measurements.", "depths": "Depths count down from the host's top, which is the highest atom of its own elements in the slab at rest, outside any loose molecule, and are negative above that. Bonds are judged by distance.", "first_atoms_near_the_line_of_flight_in_r²SCAN": [{"atom": "Cl", "depth_Å": -1.03, "off_the_line_by_Å": 1.85, "bonded_to": "1 Si", "its_shortest_bond_Å": 2.04, "Bader_charge_e": -0.72}, {"atom": "Si", "depth_Å": 0.0, "off_the_line_by_Å": 0.1, "bonded_to": "1 Si and 3 Cl", "its_shortest_bond_Å": 2.04, "Bader_charge_e": 2.1}, {"atom": "Cl", "depth_Å": -0.64, "off_the_line_by_Å": 1.93, "bonded_to": "1 Si", "its_shortest_bond_Å": 2.04, "Bader_charge_e": -0.73}, {"atom": "Cl", "depth_Å": -0.57, "off_the_line_by_Å": 1.87, "bonded_to": "1 Si", "its_shortest_bond_Å": 2.04, "Bader_charge_e": -0.73}], "outcome_in_r²SCAN": "The Ar is reflected, and keeps 1.52 eV (10.1% of its energy). Knocked off the top: SiCl₃. Once relaxed, the slab's remaining atoms are within 0.3 Å of their places, and no bond between them is broken or new.", "the_trajectory_in_r²SCAN": {"fs": 533, "steps": 187, "the_projectile's_greatest_depth_Å": -1.57, "its_closest_approaches_Å": {"Cl": 2.25, "Si": 1.79}, "falls_to_a_lower_electronic_state": ["0.03 eV at 386 fs, of which 0.03 went back into motion"], "what_came_clear": [{"what": "Ar", "through": "the top", "clear_after_fs": 119, "kinetic_energy_far_away_eV": 1.52, "degrees_from_the_normal": 20, "turned_by_degrees": 160, "cost_of_the_rest_of_its_way_when_taken_out_eV": 0.02}, {"what": "SiCl₃", "through": "the top", "clear_after_fs": 473, "from_depths_Å": [0.0, -0.6, -0.6, -1.0], "kinetic_energy_far_away_eV": 0.59, "degrees_from_the_normal": 12, "cost_of_the_rest_of_its_way_when_taken_out_eV": 0.07, "kinetic_energy_of_spinning_and_vibrating_then_eV": 0.57}], "greatest_kinetic_energy_of_one_of_the_slab's_atoms_eV": {"Si": {"in_the_trajectory": 2.49, "from_a_head-on_collision_of_two_free_atoms": 14.54}, "Cl": {"in_the_trajectory": 2.27, "from_a_head-on_collision_of_two_free_atoms": 14.95}}, "where_the_energy_is_at_the_end_eV": {"the_motion_of_all_that_left": 2.69, "the_motion_of_all_that_stayed": 2.67, "potential_energy": 6.4, "taken_up_by_friction": 3.13, "lost_in_changes_of_electronic_state": 0.0, "lost_by_the_total's_error": 0.1}, "some_steps": {"columns": ["fs", "the projectile's depth, Å", "its kinetic energy, eV", "its nearest atom, Å", "the slab's kinetic energy, eV", "the potential energy, eV"], "rows": [[1.3, -4.22, 15.02, "Cl 3.69", 0.0, -0.02], [8.9, -3.57, 14.91, "Cl 3.14", 0.0, 0.09], [16.7, -2.92, 14.04, "Cl 2.65", 0.01, 0.95], [24.9, -2.28, 10.43, "Si 2.30", 0.29, 4.28], [35.9, -1.69, 2.5, "Si 1.80", 3.23, 9.31], [38.4, -1.62, 1.22, "Si 1.79", 4.51, 9.31], [70.7, -2.06, 1.44, "Si 2.70", 5.32, 8.23], [94.7, -2.67, 1.56, "Si 3.35", 4.99, 8.44], [118.7, -3.29, 1.54, "Si 4.28", 5.92, 7.52], [160.7, null, null, null, 4.8, 8.55], [496.7, null, null, null, 2.92, 6.59]]}}, "the_hardest_collision": {"about": "The step with the greatest force on the projectile, before anything had left. Its potential energy counts from the slab at rest and the projectile far away, and is a single point in each method on r²SCAN's structures. ", "fs": 35.9, "depth_Å": -1.69, "nearest_atom": "Si", "distance_Å": 1.8, "r²SCAN_force_eV_per_Å": 19.1, "the_projectile's_kinetic_energy_eV": 2.5, "potential_energy_eV": {"r²SCAN": 9.31, "r²SCAN+rVV10": 9.18, "PBEsol": 8.57, "RPBE": 9.7}, "the_methods'_spread": "1.13 eV, which is 8% of the impact's energy"}, "afterwards": {"about": "The slab was relaxed in r²SCAN to forces of 0.03 eV/Å, which can leave a few tenths of an eV of strain. The lasting energy is that of this slab, and of each atom or group that was taken out, relaxed and at rest, over the untouched slab's and the free projectile's. The other methods' are single points on r²SCAN's structures. One k-point couples the damage to its periodic images, so each method's value includes +0.03 eV, by which a shifted 2×2 mesh changes r²SCAN's on the same structures.", "lasting_energy_eV (negative is downhill)": {"r²SCAN": 2.49, "r²SCAN+rVV10": 2.85, "PBEsol": 2.56, "RPBE": 1.89}, "methods_on_its_sign": "they agree", "starting_places_with_no_like_atom_within_1_Å": "1 Si and 3 Cl", "net_moment_before_and_after_μB": [0.0, 1.0]}, "starting_structure": {"about": "36 atoms at and beneath the first contact, relaxed in r²SCAN. All places are in Cartesian Å, with x and y from the aim, and z from the host's top. The line of flight crosses x = y = 0 at z = 0.00.", "cell": [[10.872, 10.872, 0.0], [-10.872, 10.872, 0.0], [0.0, 0.0, 29.7]], "r²SCAN_gap_on_these_k-points_eV": 1.4, "atoms": ["Cl -1.82 0.33 1.03", "Cl 0.68 -1.80 0.64", "Cl 1.19 1.45 0.57", "Si -0.09 -0.03 0.00", "Cl -3.00 -2.37 -0.66", "Cl -2.00 3.22 -1.08", "Cl 3.78 -2.43 -1.07", "Cl -4.61 -5.32 -1.09", "Cl 2.01 4.76 -1.21", "Cl 2.01 -6.12 -1.21", "Cl -4.93 0.73 -1.24", "Cl 5.94 0.73 -1.24", "Cl -0.28 -3.96 -1.95", "Cl -0.28 6.91 -1.95", "Si -0.70 -0.04 -2.31", "Cl 2.37 1.11 -2.42", "Si -2.56 -1.58 -2.52", "Si 1.04 -5.30 -2.82", "Si 1.04 5.57 -2.82", "Si -1.42 2.29 -2.83", "Si -4.78 -4.54 -2.99", "Si 4.25 -2.98 -3.00", "Si -4.27 -0.05 -3.03", "Cl 4.36 3.29 -3.03", "Si -2.94 -3.50 -4.05", "Si -0.29 4.08 -4.06", "Si 2.46 -3.95 -4.17", "Si -3.08 1.56 -4.27", "Si 5.06 -1.20 -4.30", "Si 0.24 -0.55 -4.39", "Si 1.97 1.06 -4.46", "Si 1.16 -2.46 -5.47", "Si 1.08 2.93 -5.58", "Si -1.61 0.29 -5.65", "Si 3.77 0.19 -5.64", "Si -0.29 1.66 -7.01"]}, "run_times": ["r²SCAN relaxation in VASP (200 atoms): 1,520 s on 32 vCPUs (AMD EPYC).", "single points of a free atom or molecule in VASP, in several spin states (r²SCAN), 2 runs (1 to 4 atoms): 32 to 62 s each on 16 vCPUs (AMD EPYC).", "a leg of a r²SCAN trajectory in VASP, 4 runs (201 atoms): 3,709 to 8,362 s each on 32 vCPUs (AMD EPYC, Intel Xeon).", "single points in VASP (r²SCAN, r²SCAN+rVV10, PBEsol, RPBE), 3 runs (196 to 201 atoms): 760 to 1,189 s each on 32 vCPUs (AMD EPYC, Intel Xeon).", "single points of a free atom or molecule in VASP, in several spin states (r²SCAN, r²SCAN+rVV10, PBEsol, RPBE), 2 runs (1 to 4 atoms): 54 to 142 s each on 16 vCPUs (AMD EPYC, Intel Xeon).", "r²SCAN relaxation in VASP, after an impact (196 atoms): 3,989 s on 32 vCPUs (AMD EPYC).", "r²SCAN relaxation in VASP, after an impact (4 atoms): 241 s on 4 vCPUs (AMD EPYC).", "single point in VASP (r²SCAN), 2 runs (196 to 200 atoms): 723 to 2,223 s each on 32 vCPUs (AMD EPYC, Intel Xeon).", "r²SCAN single point in VASP, with Bader's charges by critic2 (200 atoms): 354 s on 32 vCPUs (Intel Xeon)."]}